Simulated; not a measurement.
{"material": "Fm-3m HoTe(100) on F-43m GaAs(110)", "family": "metals on semiconductors and insulators", "design": {"substrate": "GaAs", "film": "HoTe", "fit": 1}, "method": "One abrupt interface between two stoichiometric slabs in vacuum, at 0 K, with the film strained to the substrate. Indices are on the axes of each space group's standard setting. Each crystal was relaxed beforehand in r²SCAN+rVV10 in VASP. The learned potential PET-MAD ranked its faces and endings, and with D3 chose the arrangement, and but for magnetic metals and some other magnets set the film's thinning and inner displacements and each slab's far face, which DFT holds as they are. r²SCAN+rVV10 in our DFT code (PAW, 480 eV, dipole correction) relaxed up to 6 Å on each side of the interface, and the same atoms of each slab alone, for up to three pairs of endings. The values are those of the pair with the highest work of separation less the cost of its two cuts, which is the potential's less what the bare slabs gain in DFT. Band edges are those of the unstrained bulk crystals in HSE06, plus any spin–orbit shift from r²SCAN in VASP, lined up by the atoms' potentials in each slab's middle, and followed to the interface along any field there.", "check_against_measurements": {"summary": "The barriers were compared with published measurements on 249 pairs, whatever face was measured and with a pair's two barriers related by its measured gap, and were 0.45 eV off for electrons and 0.53 for holes (root mean square), with the largest misses on wide gaps. Their differences between two substrates under one metal beat predicting none, though for electrons only narrowly without the gaps of over 5 eV, but those between two metals on one substrate didn't: they were 0.44 eV off against 0.38, though 70% of those measured at 0.2 eV or more had the right sign. The works were compared with those of 62 pairs, mostly from liquid drops on ceramics or glass and then raised by 28% (the median by which the solid metals' calculated surface energies exceed their liquids' measured surface tensions), and were 0.76 J/m² too high on average, most of all on nitrides, SiC and diamond, and their differences were worse than predicting none (1.04 against 0.54 J/m²). The dipole is unchecked. Where two metals' barriers were calculated to differ by 0.65 eV or more, the measured difference was typically a third of that, so a ranking of metals is the calculation's, and may not hold in real contacts. The 25 electron barriers that were calculated at 0.6 eV or less, with 1.5 eV or more for holes, were 0.5 eV too low on average. About a fifth of the library was added after this comparison: most of its magnets, ordered alloys and semimetals, every crystal of over 24 atoms, and those with Pr, Nd or a noble gas. Eleven electron barriers with those metals, seven of them Cr's, were then 0.77 eV off, or 0.43 without Cr on BN, which was 2.2 eV too low. Three more were stopped unfinished.", "properties": {"electron barrier": {"bar": "missed, with an error in a change of substrate of 0.63 eV, against a bar of 0.40 and 1.31 for predicting no change", "least_change_taken_as_resolved": "0.65 eV"}, "hole barrier": {"bar": "missed, with an error in a change of substrate of 0.80 eV, against a bar of 0.40 and 1.71 for predicting no change", "least_change_taken_as_resolved": "0.8 eV"}}, "failed": {"a barrier's change between two metals on one substrate": "an error of 0.44 eV, against a bar of 0.40 and 0.38 for predicting no change", "work of separation": "an error in a change of 1.04 J/m², against a bar of 0.45 and 0.54 for predicting no change"}}, "known_limit": "Against measurements of liquid metals on crystals with a gap, this method's works of separation did worse than predicting no change. They are those of ideal, clean faces, and can be many times the measured ones, above all on diamond, SiC and nitrides. Where our DFT code holds a lanthanide's 4f shell in the core, it uses pslibrary's PAW files with an added f projector. That projector was set by agreement with VASP, so a repeat in VASP isn't wholly independent. Our DFT code often warns that a k-mesh, which is shifted off Γ, lacks the crystal's symmetry. For 107 bulk crystals with that warning, the HSE06 gaps were within 0.1 eV of VASP's. Its effect on the slabs is untested.", "warnings": ["The 4f electrons of Ho are held in the core, as for a trivalent atom, by pslibrary's PAW files with an added f projector that was set by agreement with VASP.", "Nothing tests how far the two crystals would react in time, or whether this interface could be grown. Other faces, endings or oxygen contents can give very different values."], "caution": "Some of these results are doubtful; see the notes after them.", "substrate": {"formula": "GaAs", "space_group": "F-43m", "lattice_lengths_A": [5.65, 5.65, 5.65], "face": "(110)", "cells_in_the_ending": 1, "outer_planes_before_relaxing": "GaAs, GaAs at 2.0 Å", "on_the_relaxed_bare_face": "each element's outermost atom lies at a depth of 0.0 Å for As and 0.7 Å for Ga", "hse06_gap_eV": 1.31, "r2scan_rvv10_gap_without_spin_orbit_coupling_eV": 1.02, "spin_orbit_coupling_included": true, "bare_ionisation_energy_eV": 5.17, "bare_electron_affinity_eV": 3.86}, "film": {"formula": "HoTe", "space_group": "Fm-3m", "lattice_lengths_A": [6.089, 6.089, 6.089], "face": "(100)", "cells_in_the_ending": 1, "outer_planes_before_relaxing": "HoTe, HoTe at 3.0 Å", "on_the_relaxed_bare_face": "each element's outermost atom lies at a depth of 0.0 Å for Te and 0.7 Å for Ho", "note": "The lattice lengths are the unstrained crystal's, and the bare levels the strained film's.", "bare_work_function_eV": 3.28}, "fit": "6 cells of HoTe(100) on 5 of GaAs(110), with [01-3] along [1-11], in 112.9 Å² and 168 atoms; the film is strained by +3.7% and −2.2% in the plane and +0.1% along its normal", "values": {"electron_barrier_eV": 0.41, "hole_barrier_eV": 0.9, "work_of_separation_J_per_m2": 1.06, "shortest_distance_across_A": 2.73, "interface_dipole_eV": -0.98}, "standard_errors": {}, "definitions": {"electron_barrier_eV": "The substrate's conduction edge less the Fermi level.", "hole_barrier_eV": "The Fermi level less the substrate's valence edge.", "work_of_separation_J_per_m2": "The energy to part the interface into two relaxed slabs, with the film still strained.", "shortest_distance_across_A": "The shortest distance between an atom of the substrate and one of the film.", "interface_dipole_eV": "How far joining raises the film's levels against the substrate's, from where a common vacuum level puts them."}, "search": ["the learned potential PET-MAD, with D3's dispersion, relaxed 32 placings, and has a work of separation of 0.80 J/m² for this one", "GaAs ends, before relaxing and in one cell of its face, in GaAs, GaAs at 2.0 Å", "HoTe ends, before relaxing and in one cell of its face, in HoTe, HoTe at 3.0 Å", "the potential has no spin, and was given Y in place of Ho"], "other_endings": [], "bonding": "shortest distance across 2.73 Å (Ho–As, the film's atom first); contacts within 1.17 times their covalent radii and 0.7 Å of both atoms' shortest: Ho–As 7.1 per nm² at 2.73–3.15 Å, Ho–Ga 6.2 per nm² at 2.88–3.15 Å", "structure": {"cell_A": [[-7.99, 5.65, 0.0], [-3.995, -11.299, 0.0], [0.0, 0.0, 50.4]], "symbols": "Ga As Ga As Ga As Ga As Ga As Ga As Ga As Ga As Ga As Ga As Ga As Ga As Ga As Ga As Ga As Ga As Ga As Ga As Ga As Ga As Ga As Ga As Ga As Ga As Ga As Ga As Ga As Ga As Ga As Ga As Ga As Ga As Ga As Ga As Ga As Ga As Ga As Ga As Ga As Ga As Ga As Ga As Ga As Ga As Ga As Ga As Ga As Ga As Ga As Ga As Ga As Ga As Ga As Ga As Ga As Ga As Ga As Ga As Ga As Ga As Ho Te Ho Te Ho Te Ho Te Ho Te Ho Te Ho Te Ho Te Ho Te Ho Te Ho Te Ho Te Ho Te Ho Te Ho Te Ho Te Ho Te Ho Te Ho Te Ho Te Ho Te Ho Te Ho Te Ho Te", "substrate_atoms": 120, "positions_from_the_learned_potential_A": [[-6.0, -3.23, 8.27], [-8.0, -4.42, 7.6], [-7.99, -5.63, 9.76], [-6.0, -1.4, 9.86], [-5.99, -2.84, 11.86], [-7.99, -4.26, 11.82], [-7.99, -5.65, 13.84], [-5.99, -1.41, 13.84], [-5.99, -2.82, 15.83], [-7.99, -4.24, 15.83], [-7.99, -5.65, 17.83], [-5.99, -1.41, 17.83], [-5.99, -2.82, 19.83], [-7.99, -4.24, 19.83], [-7.99, -5.65, 21.83], [-5.99, -1.41, 21.83], [-5.99, -2.82, 23.82], [-7.99, -4.24, 23.82], [-7.96, -5.64, 25.81], [-6.0, -1.41, 25.84], [-6.01, -2.82, 27.84], [-7.94, -4.31, 27.86], [-7.56, -5.52, 30.01], [-5.9, -1.61, 30.01], [-6.0, 2.42, 8.27], [-8.0, 1.23, 7.6], [-7.99, 0.01, 9.76], [-9.99, -7.05, 9.86], [-5.99, 2.81, 11.86], [-7.99, 1.39, 11.82], [-7.99, 0.0, 13.84], [-9.99, -7.06, 13.84], [-5.99, 2.82, 15.83], [-7.99, 1.41, 15.83], [-7.99, 0.0, 17.83], [-5.99, 4.24, 17.83], [-5.99, 2.82, 19.83], [-7.99, 1.41, 19.83], [-7.99, -0.0, 21.83], [-5.99, 4.24, 21.83], [-5.99, 2.82, 23.82], [-7.99, 1.41, 23.82], [-7.99, 0.01, 25.84], [-9.97, -7.04, 25.8], [-5.93, 2.84, 27.77], [-7.97, 1.44, 27.91], [-7.94, -0.07, 29.93], [-9.97, -7.02, 29.88], [-2.0, -3.23, 8.27], [-4.0, -4.42, 7.6], [-4.0, -5.63, 9.76], [-2.0, -1.4, 9.86], [-2.0, -2.84, 11.86], [-4.0, -4.26, 11.82], [-3.99, -5.65, 13.84], [-2.0, -1.41, 13.84], [-2.0, -2.82, 15.83], [-3.99, -4.24, 15.83], [-3.99, -5.65, 17.83], [-2.0, -1.41, 17.83], [-2.0, -2.82, 19.83], [-3.99, -4.24, 19.83], [-3.99, -5.65, 21.83], [-2.0, -1.41, 21.83], [-2.0, -2.82, 23.82], [-3.99, -4.24, 23.82], [-3.99, -5.67, 25.82], [-2.01, -1.44, 25.83], [-2.05, -2.83, 27.85], [-4.04, -4.27, 27.84], [-4.09, -5.59, 29.91], [-2.15, -1.37, 29.89], [-6.0, -8.88, 8.27], [-4.0, 1.23, 7.6], [-4.0, 0.01, 9.76], [-6.0, -7.05, 9.86], [-5.99, -8.49, 11.86], [-4.0, 1.39, 11.82], [-3.99, 0.0, 13.84], [-5.99, -7.06, 13.84], [-5.99, -8.47, 15.83], [-3.99, 1.41, 15.83], [-3.99, 0.0, 17.83], [-5.99, -7.06, 17.83], [-5.99, -8.47, 19.83], [-3.99, 1.41, 19.83], [-3.99, 0.0, 21.83], [-5.99, -7.06, 21.83], [-5.99, -8.47, 23.82], [-3.99, 1.41, 23.82], [-4.01, -0.01, 25.8], [-5.99, -7.07, 25.83], [-6.05, -8.51, 27.8], [-4.02, 1.34, 27.8], [-4.18, 0.27, 30.02], [-5.95, -7.49, 29.97], [-9.99, -3.23, 8.27], [-4.0, -10.07, 7.6], [-4.0, -11.28, 9.76], [-9.99, -1.4, 9.86], [-9.99, -2.84, 11.86], [-4.0, -9.91, 11.82], [0.0, 0.0, 13.84], [-9.99, -1.41, 13.84], [-9.99, -2.82, 15.83], [-3.99, -9.89, 15.83], [0.0, 0.0, 17.83], [-9.99, -1.41, 17.83], [-9.99, -2.82, 19.83], [-3.99, -9.89, 19.83], [0.0, 0.0, 21.83], [-9.99, -1.41, 21.83], [-9.99, -2.82, 23.82], [-3.99, -9.89, 23.82], [-8.0, 5.62, 25.77], [-9.97, -1.42, 25.84], [-9.92, -2.85, 27.84], [-3.99, -9.83, 27.7], [-8.06, 5.39, 29.31], [-9.98, -1.47, 29.83], [-2.07, -4.7, 42.14], [-7.07, 0.0, 42.8], [-7.07, -0.0, 39.69], [-2.08, -4.7, 39.19], [-2.07, -4.68, 36.11], [-7.08, -0.02, 36.24], [-6.85, -0.25, 32.61], [-1.99, -4.59, 33.1], [-4.07, -10.35, 42.14], [-9.06, -5.64, 42.8], [-9.06, -5.65, 39.69], [-4.07, -10.35, 39.19], [-4.08, -10.34, 36.06], [-9.09, -5.66, 36.26], [-9.17, -5.72, 32.41], [-4.07, -10.24, 32.92], [-6.07, -6.59, 42.14], [-3.07, -7.53, 42.8], [-3.07, -7.53, 39.69], [-6.07, -6.59, 39.19], [-6.05, -6.61, 36.25], [-3.06, -7.52, 36.31], [-3.38, -7.24, 32.2], [-6.2, -6.44, 33.28], [-8.06, -2.82, 42.14], [-5.07, -3.76, 42.8], [-5.07, -3.77, 39.69], [-8.07, -2.82, 39.19], [-8.05, -2.85, 36.17], [-5.06, -3.77, 36.37], [-5.19, -3.66, 32.01], [-8.15, -2.9, 33.15], [-4.07, -0.94, 42.14], [-1.07, -1.88, 42.8], [-1.07, -1.88, 39.69], [-4.07, -0.94, 39.19], [-4.07, -0.95, 36.18], [-1.06, -1.87, 36.38], [-8.12, 2.7, 30.98], [-3.95, -1.02, 33.23], [-6.07, 2.83, 42.14], [-3.07, 1.89, 42.8], [-3.07, 1.88, 39.69], [-6.07, 2.83, 39.19], [-6.09, 2.81, 36.22], [-3.07, 1.87, 36.32], [-2.96, 1.95, 32.11], [-5.88, 2.67, 33.21]], "relaxed_positions_A": [[-6.0, -3.23, 8.27], [-8.0, -4.42, 7.6], [-7.99, -5.63, 9.76], [-6.0, -1.4, 9.86], [-5.99, -2.84, 11.86], [-7.99, -4.26, 11.82], [-7.99, -5.65, 13.84], [-5.99, -1.41, 13.84], [-5.99, -2.82, 15.83], [-7.99, -4.24, 15.83], [-7.99, -5.65, 17.83], [-5.99, -1.41, 17.83], [-5.99, -2.82, 19.83], [-7.99, -4.24, 19.83], [-7.99, -5.65, 21.83], [-5.99, -1.41, 21.83], [-5.99, -2.82, 23.82], [-7.99, -4.24, 23.82], [-7.97, -5.63, 25.83], [-6.0, -1.41, 25.84], [-5.99, -2.81, 27.85], [-7.93, -4.29, 27.87], [-7.53, -5.49, 30.02], [-5.87, -1.65, 30.04], [-6.0, 2.42, 8.27], [-8.0, 1.23, 7.6], [-7.99, 0.01, 9.76], [-9.99, -7.05, 9.86], [-5.99, 2.81, 11.86], [-7.99, 1.39, 11.82], [-7.99, 0.0, 13.84], [-9.99, -7.06, 13.84], [-5.99, 2.82, 15.83], [-7.99, 1.41, 15.83], [-7.99, 0.0, 17.83], [-5.99, 4.24, 17.83], [-5.99, 2.82, 19.83], [-7.99, 1.41, 19.83], [-7.99, 0.0, 21.83], [-5.99, 4.24, 21.83], [-5.99, 2.82, 23.82], [-7.99, 1.41, 23.82], [-7.99, 0.0, 25.84], [-9.98, -7.05, 25.81], [-5.93, 2.85, 27.81], [-7.97, 1.41, 27.94], [-7.94, -0.17, 29.96], [-9.95, -6.92, 29.84], [-2.0, -3.23, 8.27], [-4.0, -4.42, 7.6], [-4.0, -5.63, 9.76], [-2.0, -1.4, 9.86], [-2.0, -2.84, 11.86], [-4.0, -4.26, 11.82], [-3.99, -5.65, 13.84], [-2.0, -1.41, 13.84], [-2.0, -2.82, 15.83], [-3.99, -4.24, 15.83], [-3.99, -5.65, 17.83], [-2.0, -1.41, 17.83], [-2.0, -2.82, 19.83], [-3.99, -4.24, 19.83], [-3.99, -5.65, 21.83], [-2.0, -1.41, 21.83], [-2.0, -2.82, 23.82], [-3.99, -4.24, 23.82], [-3.99, -5.66, 25.83], [-2.01, -1.44, 25.84], [-2.04, -2.81, 27.89], [-4.02, -4.28, 27.85], [-4.18, -5.56, 29.96], [-2.1, -1.38, 29.94], [-6.0, -8.88, 8.27], [-4.0, 1.23, 7.6], [-4.0, 0.01, 9.76], [-6.0, -7.05, 9.86], [-5.99, -8.49, 11.86], [-4.0, 1.39, 11.82], [-3.99, 0.0, 13.84], [-5.99, -7.06, 13.84], [-5.99, -8.47, 15.83], [-3.99, 1.41, 15.83], [-3.99, 0.0, 17.83], [-5.99, -7.06, 17.83], [-5.99, -8.47, 19.83], [-3.99, 1.41, 19.83], [-3.99, 0.0, 21.83], [-5.99, -7.06, 21.83], [-5.99, -8.47, 23.82], [-3.99, 1.41, 23.82], [-4.02, -0.01, 25.8], [-5.99, -7.07, 25.83], [-6.07, -8.51, 27.81], [-4.03, 1.34, 27.8], [-4.14, 0.25, 30.05], [-5.98, -7.54, 30.0], [-9.99, -3.23, 8.27], [-4.0, -10.07, 7.6], [-4.0, -11.28, 9.76], [-9.99, -1.4, 9.86], [-9.99, -2.84, 11.86], [-4.0, -9.91, 11.82], [0.0, 0.0, 13.84], [-9.99, -1.41, 13.84], [-9.99, -2.82, 15.83], [-3.99, -9.89, 15.83], [0.0, 0.0, 17.83], [-9.99, -1.41, 17.83], [-9.99, -2.82, 19.83], [-3.99, -9.89, 19.83], [0.0, 0.0, 21.83], [-9.99, -1.41, 21.83], [-9.99, -2.82, 23.82], [-3.99, -9.89, 23.82], [-8.0, 5.61, 25.78], [-9.97, -1.42, 25.84], [-9.93, -2.84, 27.86], [-4.01, -9.8, 27.68], [-8.06, 5.45, 29.32], [-10.05, -1.45, 29.83], [-2.08, -4.7, 42.0], [-7.07, 0.01, 42.66], [-7.07, 0.0, 39.56], [-2.08, -4.7, 39.06], [-2.08, -4.68, 36.0], [-7.08, -0.02, 36.11], [-6.88, -0.21, 32.66], [-1.96, -4.57, 33.0], [-4.08, -10.35, 42.0], [-9.07, -5.64, 42.66], [-9.07, -5.64, 39.56], [-4.08, -10.35, 39.06], [-4.1, -10.34, 36.0], [-9.1, -5.66, 36.12], [-9.12, -5.72, 32.4], [-4.04, -10.23, 32.89], [-6.07, -6.58, 42.0], [-3.08, -7.52, 42.66], [-3.08, -7.53, 39.56], [-6.08, -6.58, 39.06], [-6.06, -6.6, 36.16], [-3.07, -7.52, 36.16], [-3.33, -7.24, 32.24], [-6.19, -6.46, 33.23], [-8.07, -2.81, 42.0], [-5.08, -3.76, 42.66], [-5.08, -3.76, 39.56], [-8.08, -2.82, 39.06], [-8.08, -2.85, 36.09], [-5.08, -3.77, 36.24], [-5.24, -3.66, 32.09], [-8.21, -2.87, 33.09], [-4.08, -0.93, 42.0], [-1.08, -1.87, 42.66], [-1.08, -1.88, 39.56], [-4.08, -0.93, 39.06], [-4.04, -0.96, 36.1], [-1.06, -1.87, 36.27], [-7.99, 2.65, 30.75], [-3.99, -1.02, 33.18], [-6.07, 2.83, 42.0], [-3.08, 1.89, 42.66], [-3.08, 1.89, 39.56], [-6.08, 2.83, 39.06], [-6.1, 2.82, 36.12], [-3.08, 1.89, 36.18], [-2.96, 1.94, 32.15], [-5.9, 2.68, 33.11]], "largest_force_eV_per_A": 0.028}, "notes_on_the_results": {"warnings": ["The joined cell has rearranged, moving an atom of Ho in HoTe by 2.8 Å, and another search could end elsewhere.", "The crystals have begun to react or mix, and the values include that. These atoms have lost at least half of their shortest bonds to their own crystal, and are bonded to the other: 1 Ho of HoTe (from Te to As)."]}, "run_times": ["structure search with the learned potential PET-MAD and D3 (168 atoms): 392 s on 16 vCPUs (AMD EPYC).", "r²SCAN+rVV10 potentials and edges of a bulk crystal in our DFT code (2 atoms): 9 s on 16 vCPUs (Intel Xeon).", "HSE06 band edges of a bulk crystal in our DFT code (2 atoms): 11 s on 16 vCPUs (Intel Xeon).", "r²SCAN+rVV10 relaxation of a slab in our DFT code, 3 runs (48 to 168 atoms): 69 to 1,186 s each on 16 vCPUs (AMD EPYC, Intel Xeon).", "r²SCAN+rVV10 single point of a slab in our DFT code (168 atoms): 687 s on 60 vCPUs (Intel Xeon).", "r²SCAN+rVV10 single point of a slab in our DFT code, 2 runs (48 to 120 atoms): 133 to 253 s each on 16 vCPUs (AMD EPYC, Intel Xeon)."]}